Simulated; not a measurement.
{"series": "Adsorption of pyridine on hydroxylated (0001) faces of semiconductors", "what_changes": "the compound", "about": "These values are gathered from the members' own records, and the series may have further members that aren't given here. A pair of members is compared in the methods that have both. The methods disagree on it if two put it in opposite orders, each by more than any stated margin, and it's otherwise too close to tell if one is within that margin. Signs are counted likewise. A percentage is null where the mean size is within the margin. Agreement between methods doesn't show that they're right.", "quantities": [{"quantity": "adsorption energy, in eV", "methods_and_checks": ["Plane-wave PAW DFT, with one adsorbate in a periodic slab's cell. A learned potential proposed the poses, r²SCAN+rVV10 relaxed the best, and the other functionals took its lowest structure, which they relaxed again on metals and left as it was elsewhere, so another form may be lower in them. Each value is for the lowest structure found in which the adsorbate stays whole, counted from the clean slab and the free adsorbate, and is negative for binding. A member that reacted in every start, or in effect in its lowest structure, is missing. Reactions weren't searched for and no barrier was calculated, so a member with no remark on a lower product may be only metastable too. Members can also differ in their cell, as each one's coverage shows, and unlike surfaces in their slab's thickness and in how fully they're ended."], "members": [{"member": "4H-SiC(0001), with one OH on each top Si atom", "note": "1.0 per nm²; hydrogen-bonded; its class is unchecked against measurements", "r²SCAN+rVV10": -0.5, "rev-vdW-DF2": -0.47, "RPBE-D3": -0.43, "HSE06-D3": -0.51, "ωB97M-V": -0.5}, {"member": "AlN(0001), with OH on three in four of the top Al atoms and H₂O on the rest", "note": "1.0 per nm²; hydrogen-bonded; counted from a metastable form of the clean slab; its class is unchecked against measurements", "r²SCAN+rVV10": -0.61, "rev-vdW-DF2": -0.55, "RPBE-D3": -0.57, "HSE06-D3": -0.61, "ωB97M-V": -0.55}, {"member": "GaN(0001), with OH on three in four of the top Ga atoms and H₂O on the rest", "note": "1.0 per nm²; N bonded to the surface's H at 1.15 Å, hydrogen-bonded; counted from a metastable form of the clean slab; its class is unchecked against measurements", "r²SCAN+rVV10": -0.76, "rev-vdW-DF2": -0.7, "RPBE-D3": -0.65, "HSE06-D3": -0.75, "ωB97M-V": -0.67}, {"member": "hydroxylated wurtzite ZnO(0001), with 5.6 bridging OH per nm²", "note": "0.9 per nm²; N bonded to the surface's Zn at 2.12 Å, with 2 Zn–O bonds of the slab opened; its class is unchecked against measurements", "r²SCAN+rVV10": -0.87, "rev-vdW-DF2": -0.72, "RPBE-D3": -0.98, "HSE06-D3": -0.87, "ωB97M-V": -0.84}], "agreement": {"margin": 0.05, "all methods": {"on_each_member's_sign": {"agree": 4, "disagree": 0}, "on_each_pair's_order": {"agree": 4, "disagree": 0, "too_close_to_tell": 2}}, "rev-vdW-DF2 against r²SCAN+rVV10": {"on_each_member's_sign": {"agree": 4, "disagree": 0}, "on_each_pair's_order": {"agree": 5, "disagree": 0, "too_close_to_tell": 1}, "mean_difference": 0.075, "mean_absolute_difference_as_percent_of_the_mean_size": 10.9, "mean_absolute_difference_in_changes_between_members_as_percent_of_their_mean_size": 28.6}, "RPBE-D3 against r²SCAN+rVV10": {"on_each_member's_sign": {"agree": 4, "disagree": 0}, "on_each_pair's_order": {"agree": 6, "disagree": 0}, "mean_difference": 0.0275, "mean_absolute_difference_as_percent_of_the_mean_size": 12.0, "mean_absolute_difference_in_changes_between_members_as_percent_of_their_mean_size": 54.8}, "HSE06-D3 against r²SCAN+rVV10": {"on_each_member's_sign": {"agree": 4, "disagree": 0}, "on_each_pair's_order": {"agree": 6, "disagree": 0}, "mean_difference": 0.0, "mean_absolute_difference_as_percent_of_the_mean_size": 0.7, "mean_absolute_difference_in_changes_between_members_as_percent_of_their_mean_size": 4.8}, "ωB97M-V against r²SCAN+rVV10": {"on_each_member's_sign": {"agree": 4, "disagree": 0}, "on_each_pair's_order": {"agree": 5, "disagree": 0, "too_close_to_tell": 1}, "mean_difference": 0.045, "mean_absolute_difference_as_percent_of_the_mean_size": 6.6, "mean_absolute_difference_in_changes_between_members_as_percent_of_their_mean_size": 23.8}}}]}